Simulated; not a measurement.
{"material": "P6₃/mmc Nb₄AlC₃(0001) on R-3c RhF₃(01-12)", "family": "metals on semiconductors and insulators", "design": {"substrate": "RhF3", "film": "Nb4AlC3", "fit": 1}, "method": "One abrupt interface between two stoichiometric slabs in vacuum, at 0 K, with the film strained to the substrate. Indices are on the axes of each space group's standard setting. Each crystal was relaxed beforehand in r²SCAN+rVV10 in VASP. The learned potential PET-MAD ranked its faces and endings, and with D3 chose the arrangement, and but for magnetic metals and some other magnets set the film's thinning and inner displacements and each slab's far face, which DFT holds as they are. r²SCAN+rVV10 in our DFT code (PAW, 480 eV, dipole correction) relaxed up to 6 Å on each side of the interface, and the same atoms of each slab alone, for up to three pairs of endings. The values are those of the pair with the highest work of separation less the cost of its two cuts, which is the potential's less what the bare slabs gain in DFT. Band edges are those of the unstrained bulk crystals in HSE06, plus any spin–orbit shift from r²SCAN in VASP, lined up by the atoms' potentials in each slab's middle, and followed to the interface along any field there.", "check_against_measurements": {"summary": "The barriers were compared with published measurements on 249 pairs, whatever face was measured and with a pair's two barriers related by its measured gap, and were 0.45 eV off for electrons and 0.53 for holes (root mean square), with the largest misses on wide gaps. Their differences between two substrates under one metal beat predicting none, though for electrons only narrowly without the gaps of over 5 eV, but those between two metals on one substrate didn't: they were 0.44 eV off against 0.38, though 70% of those measured at 0.2 eV or more had the right sign. The works were compared with those of 62 pairs, mostly from liquid drops on ceramics or glass and then raised by 28% (the median by which the solid metals' calculated surface energies exceed their liquids' measured surface tensions), and were 0.76 J/m² too high on average, most of all on nitrides, SiC and diamond, and their differences were worse than predicting none (1.04 against 0.54 J/m²). The dipole is unchecked. Where two metals' barriers were calculated to differ by 0.65 eV or more, the measured difference was typically a third of that, so a ranking of metals is the calculation's, and may not hold in real contacts. The 25 electron barriers that were calculated at 0.6 eV or less, with 1.5 eV or more for holes, were 0.5 eV too low on average. About a fifth of the library was added after this comparison: most of its magnets, ordered alloys and semimetals, every crystal of over 24 atoms, and those with Pr, Nd or a noble gas. Eleven electron barriers with those metals, seven of them Cr's, were then 0.77 eV off, or 0.43 without Cr on BN, which was 2.2 eV too low. Three more were stopped unfinished.", "properties": {"electron barrier": {"bar": "missed, with an error in a change of substrate of 0.63 eV, against a bar of 0.40 and 1.31 for predicting no change", "least_change_taken_as_resolved": "0.65 eV"}, "hole barrier": {"bar": "missed, with an error in a change of substrate of 0.80 eV, against a bar of 0.40 and 1.71 for predicting no change", "least_change_taken_as_resolved": "0.8 eV"}}, "failed": {"a barrier's change between two metals on one substrate": "an error of 0.44 eV, against a bar of 0.40 and 0.38 for predicting no change", "work of separation": "an error in a change of 1.04 J/m², against a bar of 0.45 and 0.54 for predicting no change"}}, "known_limit": "Against measurements of liquid metals on crystals with a gap, this method's works of separation did worse than predicting no change. They are those of ideal, clean faces, and can be many times the measured ones, above all on diamond, SiC and nitrides. Our DFT code often warns that a k-mesh, which is shifted off Γ, lacks the crystal's symmetry. For 107 bulk crystals with that warning, the HSE06 gaps were within 0.1 eV of VASP's. Its effect on the slabs is untested.", "warnings": ["Nothing tests how far the two crystals would react in time, or whether this interface could be grown. Other faces, endings or oxygen contents can give very different values."], "caution": "Some of these results are doubtful; see the notes after them.", "substrate": {"formula": "RhF3", "space_group": "R-3c", "lattice_lengths_A": [4.837, 4.837, 13.542], "face": "(01-12)", "cells_in_the_ending": 1, "outer_planes_before_relaxing": "F, F₂ at 1.2 Å, Rh₂ at 1.8 Å, F₂ at 2.4 Å (the cut goes through a plane of F₂, and leaves it partly filled, with F)", "on_the_relaxed_bare_face": "each element's outermost atom lies at a depth of 0.0 Å for F and 1.7 Å for Rh", "hse06_gap_eV": 3.2, "r2scan_rvv10_gap_without_spin_orbit_coupling_eV": 1.43, "spin_orbit_coupling_included": true, "bare_ionisation_energy_eV": 9.55, "bare_electron_affinity_eV": 6.35}, "film": {"formula": "Nb4AlC3", "space_group": "P6_3/mmc", "lattice_lengths_A": [3.135, 3.135, 24.262], "face": "(0001)", "cells_in_the_ending": 1, "outer_planes_before_relaxing": "Al, Nb at 2.3 Å", "on_the_relaxed_bare_face": "each element's outermost atom lies at a depth of 0.0 Å for Al, 2.2 Å for Nb and 3.4 Å for C", "note": "The lattice lengths are the unstrained crystal's, and the bare levels the strained film's.", "bare_work_function_eV": 4.3}, "fit": "6 cells of Nb₄AlC₃(0001) on 2 of RhF₃(01-12), with [1-100] along [01-1-1], in 51.4 Å² and 160 atoms; the film is strained by +2.9% and −2.2% in the plane and +0.0% along its normal", "values": {"electron_barrier_eV": 1.62, "hole_barrier_eV": 1.59, "work_of_separation_J_per_m2": 3.37, "shortest_distance_across_A": 1.79, "interface_dipole_eV": -3.66}, "standard_errors": {}, "definitions": {"electron_barrier_eV": "The substrate's conduction edge less the Fermi level.", "hole_barrier_eV": "The Fermi level less the substrate's valence edge.", "work_of_separation_J_per_m2": "The energy to part the interface into two relaxed slabs, with the film still strained.", "shortest_distance_across_A": "The shortest distance between an atom of the substrate and one of the film.", "interface_dipole_eV": "How far joining raises the film's levels against the substrate's, from where a common vacuum level puts them."}, "search": ["the learned potential PET-MAD, with D3's dispersion, relaxed 32 placings of 2 pairs of endings, and has a work of separation of 3.02 J/m² for this one", "RhF₃ ends, before relaxing and in one cell of its face, in F, F₂ at 1.2 Å, Rh₂ at 1.8 Å, F₂ at 2.4 Å (the cut goes through a plane of F₂, and leaves it partly filled, with F)", "Nb₄AlC₃ ends, before relaxing and in one cell of its face, in Al, Nb at 2.3 Å"], "other_endings": ["in the same DFT with Nb₄AlC₃ ending in Nb, C at 1.2 Å, Nb at 2.5 Å, which ranks 0.21 J/m² behind: electron barrier 1.38 eV, hole barrier 1.83 eV, dipole −3.12 eV and work of separation 3.12 J/m², with a bare work function of 4.60 eV for Nb₄AlC₃ and Nb–F nearest across (its joined cell's furthest atom, of F, moved 0.55 Å; less sure, for states deep in a bare slab's gap)"], "bonding": "shortest distance across 1.79 Å (Al–F, the film's atom first); contacts within 1.17 times their covalent radii and 0.7 Å of both atoms' shortest: Al–F 11.7 per nm² at 1.79–1.94 Å, Al–Rh 1.9 per nm² at 2.52 Å", "structure": {"cell_A": [[0.0, 5.308, 0.0], [-9.674, 0.0, 0.0], [0.0, 0.0, 50.4]], "symbols": "F F F Rh Rh F F F F F F Rh Rh F F F F F F Rh Rh F F F F F F Rh Rh F F F F F F Rh Rh F F F F F F Rh Rh F F F F F F Rh Rh F F F F F F Rh Rh F F F F F F Rh Rh F F F F F F Rh Rh F F F F F F Rh Rh F F F F F F Rh Rh F F F F F F Rh Rh F F F F F F Rh Rh F F F Nb C Nb C Nb C Nb Al Nb C Nb C Nb C Nb Al Nb C Nb C Nb C Nb Al Nb C Nb C Nb C Nb Al Nb C Nb C Nb C Nb Al Nb C Nb C Nb C Nb Al", "substrate_atoms": 112, "positions_from_the_learned_potential_A": [[-0.87, 2.93, 7.45], [-3.35, 3.68, 8.49], [-4.12, 1.02, 8.48], [-4.93, 2.7, 9.14], [-2.52, 0.04, 9.15], [-1.7, 1.74, 9.77], [-0.88, 4.41, 9.75], [-3.28, 5.14, 10.95], [-4.04, 2.49, 10.95], [-0.79, 0.55, 12.12], [-1.62, 3.2, 12.12], [-2.42, 4.91, 12.73], [-4.83, 2.25, 12.73], [-4.05, 3.96, 13.35], [-3.21, 1.3, 13.35], [-0.84, 2.03, 14.51], [-1.58, 4.68, 14.51], [-3.21, 2.75, 15.68], [-4.05, 0.09, 15.68], [-4.84, 1.8, 16.29], [-2.42, 4.45, 16.29], [-1.63, 0.85, 16.91], [-0.79, 3.51, 16.91], [-3.25, 4.23, 18.07], [-4.0, 1.58, 18.07], [-0.79, 4.95, 19.24], [-1.63, 2.3, 19.24], [-2.42, 4.0, 19.86], [-4.84, 1.35, 19.86], [-4.05, 3.06, 20.47], [-3.21, 0.4, 20.47], [-0.84, 1.13, 21.64], [-1.58, 3.78, 21.64], [-3.21, 1.85, 22.8], [-4.05, 4.5, 22.8], [-4.84, 0.9, 23.42], [-2.42, 3.55, 23.42], [-1.63, 5.26, 24.03], [-0.79, 2.61, 24.03], [-3.25, 3.33, 25.2], [-4.0, 0.68, 25.2], [-0.79, 4.05, 26.36], [-1.63, 1.4, 26.36], [-2.41, 3.1, 27.0], [-4.84, 0.45, 26.98], [-4.02, 2.13, 27.62], [-3.23, 4.79, 27.62], [-0.84, 0.26, 28.74], [-1.66, 2.9, 28.78], [-3.13, 0.86, 30.01], [-4.07, 3.46, 30.0], [-4.74, 5.21, 30.5], [-2.51, 2.57, 30.88], [-1.41, 4.29, 31.52], [-0.74, 1.58, 31.35], [-3.83, 5.05, 32.3], [-5.71, 2.93, 7.45], [-8.19, 3.68, 8.49], [-8.96, 1.02, 8.48], [-0.1, 2.7, 9.14], [-7.36, 0.04, 9.15], [-6.53, 1.74, 9.77], [-5.72, 4.41, 9.75], [-8.11, 5.14, 10.95], [-8.87, 2.49, 10.95], [-5.63, 0.55, 12.12], [-6.46, 3.2, 12.12], [-7.25, 4.91, 12.73], [-9.67, 2.25, 12.73], [-8.88, 3.96, 13.35], [-8.05, 1.3, 13.35], [-5.67, 2.03, 14.51], [-6.42, 4.68, 14.51], [-8.05, 2.75, 15.68], [-8.88, 0.09, 15.68], [-9.67, 1.8, 16.29], [-7.26, 4.45, 16.29], [-6.46, 0.85, 16.91], [-5.63, 3.51, 16.91], [-8.09, 4.23, 18.07], [-8.84, 1.58, 18.07], [-5.63, 4.95, 19.24], [-6.46, 2.3, 19.24], [-7.26, 4.0, 19.86], [-9.67, 1.35, 19.86], [-8.88, 3.06, 20.47], [-8.05, 0.4, 20.47], [-5.67, 1.13, 21.64], [-6.42, 3.78, 21.64], [-8.05, 1.85, 22.8], [-8.88, 4.5, 22.8], [-9.67, 0.9, 23.42], [-7.26, 3.55, 23.42], [-6.46, 5.26, 24.03], [-5.63, 2.61, 24.03], [-8.09, 3.33, 25.2], [-8.84, 0.68, 25.2], [-5.63, 4.05, 26.36], [-6.46, 1.4, 26.36], [-7.25, 3.1, 26.99], [-0.0, 0.45, 26.96], [-8.87, 2.14, 27.6], [-8.07, 4.79, 27.61], [-5.64, 0.2, 28.78], [-6.51, 2.89, 28.79], [-7.96, 0.81, 29.89], [-8.93, 3.38, 30.0], [-9.58, 5.2, 30.42], [-7.37, 2.46, 30.86], [-6.45, 4.33, 31.41], [-5.47, 1.61, 31.35], [-8.76, 4.77, 32.2], [-0.42, 0.78, 42.95], [-2.03, 1.65, 41.84], [-0.42, 2.53, 40.47], [-0.42, 0.74, 39.17], [-2.03, 1.59, 37.83], [-0.42, 2.47, 36.55], [-0.41, 0.7, 35.36], [-1.68, 1.65, 33.14], [-3.64, 0.78, 42.95], [-5.26, 1.65, 41.84], [-3.64, 2.53, 40.47], [-3.64, 0.74, 39.17], [-5.26, 1.6, 37.82], [-3.65, 2.44, 36.53], [-3.64, 0.7, 35.32], [-5.64, 1.7, 33.18], [-2.03, 3.44, 42.95], [-3.64, 4.31, 41.84], [-2.03, 5.18, 40.47], [-2.03, 3.39, 39.17], [-3.65, 4.25, 37.81], [-2.05, 5.14, 36.51], [-2.02, 3.33, 35.38], [-3.57, 3.5, 33.15], [-6.87, 0.78, 42.95], [-8.48, 1.65, 41.84], [-6.87, 2.53, 40.47], [-6.87, 0.74, 39.17], [-8.48, 1.61, 37.83], [-6.86, 2.47, 36.53], [-6.87, 0.66, 35.35], [-8.33, 1.77, 33.16], [-5.26, 3.44, 42.95], [-6.87, 4.31, 41.84], [-5.26, 5.18, 40.47], [-5.26, 3.39, 39.17], [-6.86, 4.26, 37.84], [-5.24, 5.13, 36.5], [-5.26, 3.32, 35.33], [-6.93, 4.26, 33.2], [-8.48, 3.44, 42.95], [-0.42, 4.31, 41.84], [-8.48, 5.18, 40.47], [-8.48, 3.39, 39.17], [-0.43, 4.27, 37.84], [-8.48, 5.13, 36.55], [-8.49, 3.35, 35.4], [-0.56, 4.29, 33.28]], "relaxed_positions_A": [[-0.87, 2.93, 7.45], [-3.35, 3.68, 8.49], [-4.12, 1.02, 8.48], [-4.93, 2.7, 9.14], [-2.52, 0.04, 9.15], [-1.7, 1.74, 9.77], [-0.88, 4.41, 9.75], [-3.28, 5.14, 10.95], [-4.04, 2.49, 10.95], [-0.79, 0.55, 12.12], [-1.62, 3.2, 12.12], [-2.42, 4.91, 12.73], [-4.83, 2.25, 12.73], [-4.05, 3.96, 13.35], [-3.21, 1.3, 13.35], [-0.84, 2.03, 14.51], [-1.58, 4.68, 14.51], [-3.21, 2.75, 15.68], [-4.05, 0.09, 15.68], [-4.84, 1.8, 16.29], [-2.42, 4.45, 16.29], [-1.63, 0.85, 16.91], [-0.79, 3.51, 16.91], [-3.25, 4.23, 18.07], [-4.0, 1.58, 18.07], [-0.79, 4.95, 19.24], [-1.63, 2.3, 19.24], [-2.42, 4.0, 19.86], [-4.84, 1.35, 19.86], [-4.05, 3.06, 20.47], [-3.21, 0.4, 20.47], [-0.84, 1.13, 21.64], [-1.58, 3.78, 21.64], [-3.21, 1.85, 22.8], [-4.05, 4.5, 22.8], [-4.84, 0.9, 23.42], [-2.42, 3.55, 23.42], [-1.63, 5.26, 24.03], [-0.79, 2.61, 24.03], [-3.25, 3.33, 25.2], [-4.0, 0.68, 25.2], [-0.79, 4.05, 26.36], [-1.63, 1.4, 26.36], [-2.41, 3.1, 27.0], [-4.84, 0.45, 26.95], [-4.05, 2.14, 27.6], [-3.23, 4.81, 27.61], [-0.87, 0.25, 28.71], [-1.68, 2.92, 28.81], [-3.23, 0.98, 30.05], [-4.11, 3.49, 29.86], [-4.86, 5.2, 30.4], [-2.62, 2.67, 30.88], [-1.47, 4.3, 31.63], [-1.09, 1.63, 31.73], [-4.0, 5.06, 32.22], [-5.71, 2.93, 7.45], [-8.19, 3.68, 8.49], [-8.96, 1.02, 8.48], [-0.1, 2.7, 9.14], [-7.36, 0.04, 9.15], [-6.53, 1.74, 9.77], [-5.72, 4.41, 9.75], [-8.11, 5.14, 10.95], [-8.87, 2.49, 10.95], [-5.63, 0.55, 12.12], [-6.46, 3.2, 12.12], [-7.25, 4.91, 12.73], [-9.67, 2.25, 12.73], [-8.88, 3.96, 13.35], [-8.05, 1.3, 13.35], [-5.67, 2.03, 14.51], [-6.42, 4.68, 14.51], [-8.05, 2.75, 15.68], [-8.88, 0.09, 15.68], [-9.67, 1.8, 16.29], [-7.26, 4.45, 16.29], [-6.46, 0.85, 16.91], [-5.63, 3.51, 16.91], [-8.09, 4.23, 18.07], [-8.84, 1.58, 18.07], [-5.63, 4.95, 19.24], [-6.46, 2.3, 19.24], [-7.26, 4.0, 19.86], [-9.67, 1.35, 19.86], [-8.88, 3.06, 20.47], [-8.05, 0.4, 20.47], [-5.67, 1.13, 21.64], [-6.42, 3.78, 21.64], [-8.05, 1.85, 22.8], [-8.88, 4.5, 22.8], [-9.67, 0.9, 23.42], [-7.26, 3.55, 23.42], [-6.46, 5.26, 24.03], [-5.63, 2.61, 24.03], [-8.09, 3.33, 25.2], [-8.84, 0.68, 25.2], [-5.63, 4.05, 26.36], [-6.46, 1.4, 26.36], [-7.26, 3.1, 27.01], [-0.01, 0.45, 26.96], [-8.88, 2.14, 27.61], [-8.09, 4.78, 27.63], [-5.72, 0.22, 28.69], [-6.57, 2.91, 28.84], [-7.89, 0.7, 29.9], [-9.1, 3.08, 30.22], [-9.59, 5.14, 30.36], [-7.42, 2.32, 30.89], [-6.54, 4.13, 31.56], [-5.54, 1.58, 31.49], [-8.79, 4.74, 32.2], [-0.32, 0.76, 43.07], [-1.94, 1.63, 41.96], [-0.32, 2.51, 40.59], [-0.33, 0.71, 39.29], [-1.94, 1.58, 37.96], [-0.33, 2.46, 36.67], [-0.32, 0.69, 35.47], [-1.88, 1.56, 33.34], [-3.55, 0.76, 43.07], [-5.16, 1.63, 41.96], [-3.55, 2.51, 40.59], [-3.55, 0.71, 39.29], [-5.16, 1.58, 37.95], [-3.56, 2.46, 36.66], [-3.54, 0.68, 35.49], [-5.16, 1.44, 33.3], [-1.94, 3.41, 43.07], [-3.55, 4.28, 41.96], [-1.94, 5.16, 40.59], [-1.94, 3.37, 39.29], [-3.55, 4.23, 37.95], [-1.92, 5.12, 36.66], [-1.94, 3.34, 35.49], [-3.55, 3.63, 33.22], [-6.77, 0.76, 43.07], [-8.39, 1.63, 41.96], [-6.77, 2.51, 40.59], [-6.78, 0.71, 39.29], [-8.38, 1.58, 37.95], [-6.77, 2.45, 36.66], [-6.77, 0.67, 35.44], [-8.19, 1.72, 33.22], [-5.16, 3.41, 43.07], [-6.78, 4.28, 41.96], [-5.16, 5.16, 40.59], [-5.16, 3.37, 39.29], [-6.77, 4.24, 37.94], [-5.17, 5.11, 36.65], [-5.17, 3.32, 35.44], [-6.99, 4.24, 33.3], [-8.39, 3.41, 43.07], [-0.33, 4.28, 41.96], [-8.39, 5.16, 40.59], [-8.39, 3.37, 39.29], [-0.33, 4.24, 37.96], [-8.38, 5.12, 36.66], [-8.4, 3.33, 35.48], [-0.52, 4.3, 33.32]], "largest_force_eV_per_A": 0.07}, "notes_on_the_results": {"warnings": ["The slab of RhF₃ carries a field, by which its levels are put 0.15 eV higher at the interface than in its middle. The values are less sure for that.", "Alone, the slab of RhF₃ has states deep in its gap, as a face that isn't fully reconstructed does. Its bare levels, the dipole and the work may therefore be far from a real surface's, and so may the line-up where the crystals hardly bond."]}, "run_times": ["structure search with the learned potential PET-MAD and D3 (160 atoms): 482 s on 16 vCPUs (AMD EPYC).", "r²SCAN+rVV10 potentials and edges of a bulk crystal in our DFT code (8 atoms): 4 s on 16 vCPUs (AMD EPYC).", "HSE06 band edges of a bulk crystal in our DFT code (8 atoms): 6 s on 16 vCPUs (AMD EPYC).", "r²SCAN+rVV10 relaxation of a slab in our DFT code, 5 runs (48 to 160 atoms): 49 to 2,263 s each on 16 vCPUs (AMD EPYC, Intel Xeon).", "r²SCAN+rVV10 single point of a slab in our DFT code, 2 runs (160 atoms): 225 to 325 s each on 60 vCPUs (Intel Xeon).", "r²SCAN+rVV10 single point of a slab in our DFT code, 3 runs (48 to 112 atoms): 19 to 501 s each on 16 vCPUs (Intel Xeon)."]}